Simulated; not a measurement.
{"property": "how strain changes a point defect's energies", "host": "4H-SiC", "formula": "SiC", "defect": "P on a site of Si paired with an interstitial N", "symbol": "P_Si–N_i", "method": "Plane-wave PAW DFT, in a supercell of 400 sites with one k-point at Γ, Gaussian smearing of 0.01 eV and no symmetry, at 0 K and without vibrations, dispersion or spin–orbit coupling. Each charge starts from its own lowest site, structure and spin, which a search of many sites, rebonded shapes and random moves had found in r²SCAN and HSE06, without strain and with an older build. HSE06 relaxed the atoms to 0.005 eV/Å without strain, and to 0.01 at each strain of the series. DD-r²SCAN and r²SCAN each moved the atoms again, without strain. Each method has its own lattice and elastic constants, and its cutoff's middle is 510 eV in HSE06, 570 eV in DD-r²SCAN and 570 eV in r²SCAN. DD-r²SCAN is a dielectric-dependent global hybrid on r²SCAN, whose 15.1% of exact exchange is the inverse of r²SCAN's optical permittivity. G₀W₀ gives only the slope of the host's gap, on r²SCAN's orbitals and lattice and among 6×6×2 k-points. Each relaxed cell was searched for lower electronic states, with an open shell's net spin held. A strained one starts from the unstrained structure and magnetic order, so another form may come lower under strain. Dipoles come from the stress less the perfect supercell's, averaged over the defect's own symmetry. Charged formation energies have Kumagai and Oba's correction, with r²SCAN's static permittivity and its slope in the strain. Their dipoles take the band edge's own slope, in place of the program's estimated offset.", "known_error": "Against measurements, and as a share of their mean size, HSE06 missed the volumes of 12 dopants in Si, Ge, GaAs and diamond by 20% on average, the pressure shifts of 16 levels in Si, Ge, GaAs and InP by 19%, and the traceless dipoles of 6 defects in Si and diamond by 26%, with every clear sign right. Most of those levels' shifts are largely the band's own. No other host was checked, and so no oxide or nitride.", "definitions": "Strain and stress are positive in tension. The conventional cell's a lies along x and its b in the plane of x and y, and tensors are listed as xx, yy, zz, yz, xz and xy. The elastic dipole is minus the formation energy's slope in the strain, with the atoms' chemical potentials fixed. The relaxation volume is that energy's slope in the pressure, where 1 Å³ is 6.24 meV/GPa. It's the crystal's change of volume at a fixed number of sites. An atom's listed neighbours are only its nearest, and may leave out bonds that are over about a tenth longer. A charged defect's values depend on where its electrons go, and have the Fermi level tied to the valence band's top unless they name the conduction band. Where a strain splits either edge, dipoles and slopes take its mean, while the series takes the highest valence state and the lowest conduction one. Under biaxial strain the crystal is a film on the named plane with a free face, and under uniaxial stress a bar along the named direction with free sides, both by linear elasticity. Slopes are for the printed orientation under each equivalent plane or direction. The series takes at each sign the one that lowers the energy most, as if the defect could turn. Each charge is oriented and turned by itself, so the difference of two charges' printed slopes needn't be a level's. The values hold only for the printed form and its copies under the host's symmetry. Any form on an unlike site or along an unlike bond (basal instead of along c, or the reverse) wasn't strained, though it can lie close in energy and have slopes of the other sign.", "notes": ["At the charge +2: In the search this pair lay above its separated parts at every Fermi level, so it isn't bound, and would last only while they can't move."], "host_crystal": {"space_group": "P6_3mc", "a_b_c_Å": {"HSE06": [3.073, 3.073, 10.056], "DD-r²SCAN": [3.069, 3.069, 10.048], "r²SCAN": [3.078, 3.078, 10.077]}, "volume_per_atom_Å3": {"HSE06": 10.28, "DD-r²SCAN": 10.25, "r²SCAN": 10.33}, "bulk_modulus_GPa": {"HSE06": 232, "DD-r²SCAN": 235, "r²SCAN": 227}, "elastic_constants_in_HSE06_GPa": {"C11": 528, "C12": 115, "C13": 57, "C33": 577, "C44": 171, "C66": 207}, "band_gap_eV": {"HSE06": 3.15, "DD-r²SCAN": 3.51, "r²SCAN": 2.61}, "gap_under_pressure_meV_per_GPa": {"HSE06": 2.3, "DD-r²SCAN": 3.0, "r²SCAN": 2.3, "G₀W₀": 4.4}, "dipole_to_add_per_unit_charge_for_the_conduction_band_in_HSE06_eV": [-2.6, -2.6, 6.8, 0.0, 0.0, 0.0]}, "states": [{"charge": 2, "net_spin_μB": 0, "structure_in_HSE06": {"point_group_within_0.1_Å": "1", "in_words": "One P has 4 C at 1.77 to 1.80 Å, and lies 0.28 Å from a site of Si, which in the perfect crystal has 4 neighbours at a mean 1.88 Å. One N has 1 C at 1.29 Å and 2 Si at 1.77 to 1.79 Å, and lies 0.69 Å from a site of C, which in the perfect crystal has 4 neighbours at a mean 1.88 Å. One C has 1 N at 1.29 Å, 1 P at 1.79 Å and 1 Si at 1.87 Å, and lies 0.61 Å from a site of C, which in the perfect crystal has 4 neighbours at a mean 1.88 Å.", "nearest_atoms_Å": ["P -1.09 -0.74 0.52", "C 0.55 -0.14 0.13", "N 0.54 0.89 -0.65", "Si 0.60 0.46 -2.36", "C -0.97 -2.36 -0.19", "Si 0.62 2.37 0.35", "C -0.96 -0.60 2.29", "C -2.39 0.28 -0.18", "Si 2.28 -0.71 0.54"]}, "Bader_charges_and_volumes_in_HSE06": "P +2.66 e and 6.0 Å³; N -1.94 e and 11.6 Å³; C -0.47 e and 9.4 Å³; the perfect host's C -2.87 e and 16.3 Å³; the perfect host's Si +2.87 e and 4.3 Å³", "elastic_dipole_eV": {"HSE06": [7.7, 23.2, 4.4, -7.6, -0.1, 2.6], "DD-r²SCAN": [7.7, 23.6, 4.6, -7.8, -0.5, 2.0], "r²SCAN": [8.0, 23.9, 4.3, -7.5, -0.4, 2.0]}, "relaxation_volume_Å3": {"HSE06": 8.1, "DD-r²SCAN": 8.1, "r²SCAN": 8.5}, "relaxation_volume_with_the_Fermi_level_at_the_conduction_band_Å3": {"HSE06": 8.8, "DD-r²SCAN": 9.1, "r²SCAN": 9.2}, "slopes_of_the_formation_energy": {"meV_per_%_of_biaxial_strain": {"(0 0 1)": {"HSE06": -300, "DD-r²SCAN": -305, "r²SCAN": -312}}, "meV_per_%_of_strain_under_uniaxial_stress": {"[1 0 0]": {"HSE06": -25, "DD-r²SCAN": -26, "r²SCAN": -30}, "[1 1 0]": {"HSE06": -193, "DD-r²SCAN": -190, "r²SCAN": -194}, "[0 1 0]": {"HSE06": -138, "DD-r²SCAN": -149, "r²SCAN": -151}}}}, {"charge": 1, "net_spin_μB": 1, "structure_in_HSE06": {"point_group_within_0.04_Å": "1", "in_words": "One P has 4 C at 1.73 to 1.82 Å, and lies 0.25 Å from a site of Si, which in the perfect crystal has 4 neighbours at a mean 1.88 Å. One N has 1 C at 1.35 Å and 2 Si at 1.70 to 1.72 Å, and lies 0.75 Å from a site of C, which in the perfect crystal has 4 neighbours at a mean 1.88 Å. One C has 1 N at 1.35 Å, 1 P at 1.73 Å and 1 Si at 1.82 Å, and lies 0.61 Å from a site of C, which in the perfect crystal has 4 neighbours at a mean 1.88 Å. The largest moments, in μB, are 0.49 on C and 0.10 on N.", "nearest_atoms_Å": ["P -1.07 -0.74 0.54", "C 0.52 -0.19 0.12", "N 0.55 0.93 -0.65", "Si 0.59 0.47 -2.29", "Si 0.58 2.33 0.34", "C -1.01 -2.38 -0.16", "C -1.01 -0.63 2.33", "Si 2.21 -0.74 0.54", "C -2.41 0.27 -0.16"]}, "Bader_charges_and_volumes_in_HSE06": "P +2.70 e and 5.8 Å³; N -2.00 e and 11.5 Å³; C -0.98 e and 10.5 Å³", "elastic_dipole_eV": {"HSE06": [5.8, 25.0, 6.5, -9.7, -1.0, 1.2], "DD-r²SCAN": [5.9, 25.5, 6.8, -10.0, -1.0, 1.2], "r²SCAN": [6.0, 25.3, 6.7, -9.8, -1.0, 1.2]}, "relaxation_volume_Å3": {"HSE06": 8.5, "DD-r²SCAN": 8.6, "r²SCAN": 8.9}, "relaxation_volume_with_the_Fermi_level_at_the_conduction_band_Å3": {"HSE06": 8.9, "DD-r²SCAN": 9.1, "r²SCAN": 9.3}, "slopes_of_the_formation_energy": {"meV_per_%_of_biaxial_strain": {"(0 0 1)": {"HSE06": -295, "DD-r²SCAN": -302, "r²SCAN": -302}}, "meV_per_%_of_strain_under_uniaxial_stress": {"[1 0 0]": {"HSE06": -1, "DD-r²SCAN": -3, "r²SCAN": -5}, "[1 1 0]": {"HSE06": -187, "DD-r²SCAN": -191, "r²SCAN": -191}, "[0 1 0]": {"HSE06": -162, "DD-r²SCAN": -167, "r²SCAN": -166}}}}, {"charge": 0, "net_spin_μB": 0, "structure_in_HSE06": {"point_group_within_0.1_Å": "m", "in_words": "One P has 1 N at 1.56 Å and 3 C at 1.79 to 1.80 Å, and lies 0.40 Å from a site of Si, which in the perfect crystal has 4 neighbours at a mean 1.89 Å. One N lies between the sites, with 1 C at 1.41 Å, 1 P at 1.56 Å and 1 Si at 1.98 Å. The host's other largest moves are C by 0.43 Å, Si by 0.32 Å and C by 0.31 Å.", "nearest_atoms_Å": ["P 0.00 -0.78 -0.04", "N 0.00 0.78 0.04", "C 0.00 1.75 -0.98", "C -1.49 -1.40 -0.83", "C 1.49 -1.40 -0.83", "C 0.00 -0.72 1.76", "Si 0.00 1.24 1.97"]}, "Bader_charges_and_volumes_in_HSE06": "P +2.87 e and 5.4 Å³; N -1.93 e and 10.6 Å³", "elastic_dipole_eV": {"HSE06": [2.9, 30.9, 0.9, -9.5, 0.0, 0.0], "DD-r²SCAN": [3.0, 31.7, 1.1, -9.8, 0.0, 0.0], "r²SCAN": [3.0, 31.3, 1.2, -9.6, 0.0, 0.0]}, "relaxation_volume_Å3": {"HSE06": 7.9, "DD-r²SCAN": 8.1, "r²SCAN": 8.3}, "slopes_of_the_formation_energy": {"meV_per_%_of_biaxial_strain": {"(0 0 1)": {"HSE06": -336, "DD-r²SCAN": -345, "r²SCAN": -341}}, "meV_per_%_of_strain_under_uniaxial_stress": {"[1 0 0]": {"HSE06": 36, "DD-r²SCAN": 35, "r²SCAN": 33}, "[1 1 0], [0 1 0]": {"HSE06": -217, "DD-r²SCAN": -224, "r²SCAN": -221}}}}], "levels": [{"transition": "(+2/+1)", "notes": ["In r²SCAN it lies outside the gap."], "above_the_valence_band_eV": {"HSE06": 0.13, "DD-r²SCAN": 0.16, "r²SCAN": -0.23}, "growth_of_its_distance_from_the_valence_band_meV_per_GPa": {"HSE06": 3, "DD-r²SCAN": 3, "r²SCAN": 3}, "growth_of_its_distance_from_the_conduction_band_meV_per_GPa": {"HSE06": -1, "DD-r²SCAN": 0, "r²SCAN": 0}}, {"transition": "(+1/0)", "notes": ["These charges' lowest forms are different centres, on unlike sites. So this level and its shifts hold only if the defect can move from one to the other."], "above_the_valence_band_eV": {"HSE06": 1.46, "DD-r²SCAN": 1.73, "r²SCAN": 1.18}, "growth_of_its_distance_from_the_valence_band_meV_per_GPa": {"HSE06": -4, "DD-r²SCAN": -4, "r²SCAN": -4}, "growth_of_its_distance_from_the_conduction_band_meV_per_GPa": {"HSE06": 6, "DD-r²SCAN": 7, "r²SCAN": 6}}], "agreement_of_the_methods": "Each of the defect's volumes and slopes has 3 methods. Of the 16 that aren't close to zero, they agree on every sign, and their range is a median 4% of the largest size.", "series_in_HSE06": {"hydrostatic_pressure": {"volume_change_%": [-1.5, 0.0, 1.5], "pressure_GPa": [3.6, 0.0, -3.38], "band_gap_eV": [3.153, 3.146, 3.138], "charge_+2": {"change_in_formation_energy_meV": [180, 0, -172], "the_same_at_the_conduction_band_meV": [194, 0, -189], "mean_distance_from_P_to_its_4_nearest_C_Å": [1.777, 1.786, 1.794], "mean_distance_from_N_to_its_1_nearest_C_Å": [1.291, 1.292, 1.293]}, "charge_+1": {"change_in_formation_energy_meV": [190, 0, -182], "the_same_at_the_conduction_band_meV": [197, 0, -190], "mean_distance_from_P_to_its_4_nearest_C_Å": [1.774, 1.782, 1.79], "mean_distance_from_N_to_its_1_nearest_C_Å": [1.352, 1.355, 1.358]}, "charge_0": {"change_in_formation_energy_meV": [175, 0, -170], "mean_distance_from_P_to_its_1_nearest_N_Å": [1.56, 1.563, 1.566], "mean_distance_from_N_to_its_1_nearest_C_Å": [1.409, 1.412, 1.415]}, "(+2/+1)_above_the_valence_band_eV": [0.142, 0.133, 0.123], "(+1/0)_between_different_centres_above_the_valence_band_eV": [1.449, 1.463, 1.475]}, "biaxial_strain_on_(0 0 1)": {"strain_%": [-2.0, -1.0, 0.0, 1.0, 2.0], "stress_GPa": [-13.7, -6.58, 0.0, 6.06, 11.62], "volume_change_per_unit_strain": 1.8, "band_gap_eV": [2.986, 3.073, 3.146, 3.145, 3.042], "rise_of_the_valence_top_beyond_its_mean_slope_meV": [13, 3, 0, 64, 161], "charge_+2": {"change_in_formation_energy_meV": [599, 301, 0, -182, -310], "the_same_at_the_conduction_band_meV": [279, 154, 0, -184, -519], "mean_distance_from_P_to_its_4_nearest_C_Å": [1.767, 1.776, 1.786, 1.795, 1.806], "mean_distance_from_N_to_its_1_nearest_C_Å": [1.287, 1.29, 1.292, 1.294, 1.295]}, "charge_+1": {"change_in_formation_energy_meV": [595, 297, 0, -232, -427], "the_same_at_the_conduction_band_meV": [435, 224, 0, -233, -531], "mean_distance_from_P_to_its_4_nearest_C_Å": [1.763, 1.772, 1.782, 1.791, 1.801], "mean_distance_from_N_to_its_1_nearest_C_Å": [1.35, 1.353, 1.355, 1.358, 1.361]}, "charge_0": {"change_in_formation_energy_meV": [676, 338, 0, -334, -664], "mean_distance_from_P_to_its_1_nearest_N_Å": [1.552, 1.557, 1.563, 1.569, 1.575], "mean_distance_from_N_to_its_1_nearest_C_Å": [1.411, 1.412, 1.412, 1.413, 1.414]}, "(+2/+1)_above_the_valence_band_eV": [0.128, 0.129, 0.133, 0.083, 0.016], "(+1/0)_between_different_centres_above_the_valence_band_eV": [1.544, 1.503, 1.463, 1.36, 1.226]}, "uniaxial_stress_along_[1 0 0]_unless_another_is_named": {"strain_%": [-1.0, 0.0, 1.0], "stress_GPa": [-5.12, 0.0, 4.87], "volume_change_per_unit_strain": 0.71, "band_gap_eV": [3.04, 3.146, 3.069], "rise_of_the_valence_top_beyond_its_mean_slope_meV": [55, 0, 50], "charge_+2": {"direction": ["[1 0 0]", null, "[1 1 0]"], "change_in_formation_energy_meV": [133, 0, -110], "the_same_at_the_conduction_band_meV": [-79, 0, -264], "mean_distance_from_P_to_its_4_nearest_C_Å": [1.782, 1.786, 1.788], "mean_distance_from_N_to_its_1_nearest_C_Å": [1.292, 1.292, 1.293]}, "charge_+1": {"direction": ["[1 0 0]", null, "[1 1 0]"], "change_in_formation_energy_meV": [55, 0, -138], "the_same_at_the_conduction_band_meV": [-51, 0, -215], "mean_distance_from_P_to_its_4_nearest_C_Å": [1.778, 1.782, 1.784], "mean_distance_from_N_to_its_1_nearest_C_Å": [1.354, 1.355, 1.356]}, "charge_0": {"direction": ["[1 0 0]", null, "[1 1 0]"], "change_in_formation_energy_meV": [-38, 0, -217], "mean_distance_from_P_to_its_1_nearest_N_Å": [1.563, 1.563, 1.566], "mean_distance_from_N_to_its_1_nearest_C_Å": [1.412, 1.412, 1.412]}, "(+2/+1)_above_the_valence_band_eV": [0.054, 0.133, 0.104], "(+1/0)_between_different_centres_above_the_valence_band_eV": [1.371, 1.463, 1.384]}}, "run_times": ["HSE06 relaxation and search for lower states of the perfect supercell, in the DFT code (400 atoms): 40 s on one H200.", "HSE06 relaxation and search for lower states, in the DFT code, 3 runs (401 atoms): 43 to 66 s each on one H100.", "HSE06 relaxations and searches for lower states under strain of the perfect supercell, in the DFT code, 2 runs (400 atoms): 72 to 78 s each on one H200.", "HSE06 relaxations and searches for lower states under strain of the perfect supercell, in the DFT code, 2 runs (400 atoms): 73 to 140 s each on one H100.", "HSE06 relaxations and searches for lower states under strain, in the DFT code, 3 runs (401 atoms): 266 to 512 s each on one H100.", "DD-r²SCAN relaxation and search for lower states of the perfect supercell, in the DFT code (400 atoms): 55 s on one H200.", "DD-r²SCAN relaxation and search for lower states, in the DFT code, 3 runs (401 atoms): 50 to 87 s each on one H100.", "r²SCAN relaxation and search for lower states of the perfect supercell, in the DFT code (400 atoms): 135 s on 16 vCPUs (AMD EPYC).", "r²SCAN relaxation and search for lower states, in the DFT code, 3 runs (401 atoms): 559 to 688 s each on 16 vCPUs (Intel Xeon)."]}